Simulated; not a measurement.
{"series": "Tensile strength of grain boundaries in Ru (hcp): symmetric tilt about [1-100]", "what_changes": "the tilt angle, which is 0° on (0001)", "about": "These values are gathered from the members' own records, and the series may have further members that aren't given here. A pair of members is compared in the methods that have both. The methods disagree on it if two put it in opposite orders, each by more than any stated margin, and it's otherwise too close to tell if one is within that margin. Signs are counted likewise. A percentage is null where the mean size is within the margin. Agreement between methods doesn't show that they're right.", "quantities": [{"quantity": "the ideal tensile strength, in GPa", "methods_and_checks": ["Plane-wave PAW DFT in VASP 6.6.1 (our patched build, which its runs name), at 0 K, without vibrations or spin–orbit coupling. A periodic bicrystal is stretched along its boundaries' normal, with its width held at the bulk's and no shear strain, and its atoms are relaxed at each step. The strength is the highest normal stress on that path. r²SCAN, PBEsol and RPBE each have a path of their own, on their own lattice and with their own random shaking. The cell is too small for a crack or a dislocation to start locally, so this is an ideal strength, far above a real one. In our tests, other shaking and a finer k-mesh changed 15 strengths of six boundaries by a median 2%, but one by over 10% (Cu with Bi), and moved Cu's stresses before the peak by up to 9% of its strength, and Al's by about 5%. Merely rerunning an Ir boundary that rearranges changed its strength by up to 12%. Doubling the cell's narrow side lowered the strength of Mo's Σ5 (310) by 11%, and made the Σ3 (111) of Mo and W give way sooner too, but didn't change that of NiAl's Σ5 (310). A second code, our DFT code, with the unstretched cell's height and shear relaxed, gave seven r²SCAN strengths from 5% lower to 0.5% higher. Ideal strengths of grain boundaries have no lab check, as real ones fail from flaws at far lower stresses."], "members": [{"member": "115°, (11-22)[1-100] symmetric tilt boundary", "note": "In r²SCAN and RPBE, the boundary gave way in part before its highest stress, so that is a rearranged structure's, and may depend much on the steps and the shaking.", "r²SCAN": 37.6, "PBEsol": 40.5, "RPBE": 33.5}, {"member": "145°, (11-21)[1-100] symmetric tilt boundary", "r²SCAN": 35.3, "PBEsol": 38.1, "RPBE": 31.2}], "agreement": {"margin": 2.0, "all methods": {"on_each_member's_sign": {"agree": 2, "disagree": 0}, "on_each_pair's_order": {"agree": 1, "disagree": 0}}, "PBEsol against r²SCAN": {"on_each_member's_sign": {"agree": 2, "disagree": 0}, "on_each_pair's_order": {"agree": 1, "disagree": 0}, "mean_difference": 2.85, "mean_absolute_difference_as_percent_of_the_mean_size": 7.8, "mean_absolute_difference_in_changes_between_members_as_percent_of_their_mean_size": 4.3}, "RPBE against r²SCAN": {"on_each_member's_sign": {"agree": 2, "disagree": 0}, "on_each_pair's_order": {"agree": 1, "disagree": 0}, "mean_difference": -4.1, "mean_absolute_difference_as_percent_of_the_mean_size": 11.2, "mean_absolute_difference_in_changes_between_members_as_percent_of_their_mean_size": 0.0}}}, {"quantity": "its change from that of the perfect crystal, or of the weaker grain where they differ, in per cent", "methods_and_checks": ["Plane-wave PAW DFT in VASP 6.6.1 (our patched build, which its runs name), at 0 K, without vibrations or spin–orbit coupling. A periodic bicrystal is stretched along its boundaries' normal, with its width held at the bulk's and no shear strain, and its atoms are relaxed at each step. The strength is the highest normal stress on that path. r²SCAN, PBEsol and RPBE each have a path of their own, on their own lattice and with their own random shaking. The cell is too small for a crack or a dislocation to start locally, so this is an ideal strength, far above a real one. In our tests, other shaking and a finer k-mesh changed 15 strengths of six boundaries by a median 2%, but one by over 10% (Cu with Bi), and moved Cu's stresses before the peak by up to 9% of its strength, and Al's by about 5%. Merely rerunning an Ir boundary that rearranges changed its strength by up to 12%. Doubling the cell's narrow side lowered the strength of Mo's Σ5 (310) by 11%, and made the Σ3 (111) of Mo and W give way sooner too, but didn't change that of NiAl's Σ5 (310). A second code, our DFT code, with the unstretched cell's height and shear relaxed, gave seven r²SCAN strengths from 5% lower to 0.5% higher. Ideal strengths of grain boundaries have no lab check, as real ones fail from flaws at far lower stresses."], "members": [{"member": "115°, (11-22)[1-100] symmetric tilt boundary", "note": "In r²SCAN and RPBE, the boundary gave way in part before its highest stress, so that is a rearranged structure's, and may depend much on the steps and the shaking.", "r²SCAN": -22.2, "PBEsol": -20.4, "RPBE": -21.1}, {"member": "145°, (11-21)[1-100] symmetric tilt boundary", "r²SCAN": -26.0, "PBEsol": -23.8, "RPBE": -25.1}], "agreement": {"margin": 10.0, "all methods": {"on_each_member's_sign": {"agree": 2, "disagree": 0}, "on_each_pair's_order": {"agree": 0, "disagree": 0, "too_close_to_tell": 1}}, "PBEsol against r²SCAN": {"on_each_member's_sign": {"agree": 2, "disagree": 0}, "on_each_pair's_order": {"agree": 0, "disagree": 0, "too_close_to_tell": 1}, "mean_difference": 2.0, "mean_absolute_difference_as_percent_of_the_mean_size": 8.3, "mean_absolute_difference_in_changes_between_members_as_percent_of_their_mean_size": null}, "RPBE against r²SCAN": {"on_each_member's_sign": {"agree": 2, "disagree": 0}, "on_each_pair's_order": {"agree": 0, "disagree": 0, "too_close_to_tell": 1}, "mean_difference": 1.0, "mean_absolute_difference_as_percent_of_the_mean_size": 4.1, "mean_absolute_difference_in_changes_between_members_as_percent_of_their_mean_size": null}}}]}